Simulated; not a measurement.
{"film": "amorphous In–Ga oxide (In:Ga = 2:1)", "defect": "an oxygen vacancy", "series": "Oxygen vacancies in amorphous In–Ga oxide (In:Ga = 2:1), from site to site", "method": "Plane-wave PAW DFT in our DFT code, at the one k-point (¼, ¼, ¼) and at the film's own fixed lattice. r²SCAN found the structures, with the middle of a smooth cutoff at 330 eV in the searches and then at 540 eV. HSE06, DD-PBE0 and HISS are single points at those structures, at 510 eV. DD-PBE0 has 1/ε∞ = 0.259 of exact exchange, by the film's calculated ε∞, and HISS is a double range-separated hybrid. An even number of electrons was relaxed without spin, and then tested for a lower magnetic state in r²SCAN, but in the hybrids only at saddles with a narrow gap. \"HSE06, relaxed\" is no single point, but has each structure converged again in HSE06. At each charge DFT relaxed starting structures about the site, and for a full shell that stayed there a learned potential proposed more. The lowest form at the site was taken, which needn't be the lowest in the cell. Where hops were searched, it then settled, step by step, into any lower minimum that it reaches with its electrons kept, either over less than 0.2 eV or, if that minimum is no hop away, by a way no higher than its lowest hop. Values are for the settled form unless they say otherwise. A vacancy lies at that O site of the perfect film which is left over when all O are matched to those by the least movement, so it can move while trapped electrons stay on some of the same metals. An ionised one often settles at another site, and its main level then includes that move. Annealing, which wasn't done, would let an ionised one find lower sites and the glass close up further about it, and so raise its levels. A hop moves an O or H by over 1.5 Å to another site, or changes what an H is bonded to. It keeps any trapped electrons at every minimum and saddle on its way, and in r²SCAN has a barrier back of at least 0.15 eV. Its barrier is r²SCAN's highest saddle over the start, with no zero-point energy or correction for images. Where it has several, those within 0.1 eV of that one were tested too, and some lower ones, as where its prefactor is large. Its rate adds the waiting time over any of them that lengthens the wait by a quarter or more in some method. An untested one may still be the slowest. A rate is along that one way, and counts no time in any minimum but the start. A hop's end may fall further. A single hop may be undone, so these aren't the activation energies of diffusion. Climbing-image nudged elastic bands (NEBs) ran towards the likeliest neighbouring minima. A saddle was sought at each hump, and any that converged was relaxed down both sides, until saddles, or NEBs with no hump, joined the two ends, or a few rounds had run. The lowest hops found are given, with each sort of end in turn. Rates are from harmonic transition-state theory with quantum modes and no thermal expansion, times Skodje and Truhlar's tunnelling factor for a parabolic barrier. A prefactor is one saddle's rate divided by exp(−barrier/kT), so it includes the zero-point energy, which the barrier leaves out. Every method's rate has r²SCAN's prefactor, in which any other mode within 15 cm⁻¹ of zero counts as 15. The modes are the whole cell's, at the lower cutoff. Structures and charges are r²SCAN's. In, Ga and Zn count as bonded to O within 2.65, 2.35 and 2.5 Å, and to H within 2.45, 2.2 and 2.25. A bond to O is broken or made if it passes that by 0.15 Å on both sides. Coordinates are in Å from the O, the vacant site, the H or the middle of two H.", "film's_making": "The film is modelled by 8 cubic, periodic and stoichiometric cells of 180 atoms, with no surface and no hydrogen of their own. A learned potential cooled each from a melt, at 10 K/ps from 1,900 to 700 K, at no pressure. r²SCAN relaxed the cells to zero pressure, though a cube keeps a shear stress of about 1 GPa, and aged them: it put a vacancy (neutral, and +2) or a proton at each O, or a hydride beside each metal atom, relaxed, undid that and relaxed again, and kept any form that was over 0.04 eV lower with no O–O or metal–metal bond. A wider search can still find lower ones. A sputtered or ALD film isn't made so, and its structure may differ.", "known_errors": "At 34 sites r²SCAN's search was repeated with twice the effort and another seed. Of their 50 lowest barriers, 37 stayed within 0.05 eV. The rest moved by a median of 24%, and three several-fold, mostly as the defect began in another form. At the full cutoff and with opposite finite differences, 12 hops' r²SCAN prefactors moved by 0.08 of a decade (root mean square; 20%), but the harmonic approximation itself wasn't tested. Converged again in cells eight times as large, in r²SCAN at the lower cutoff, 61 barriers moved by 0.10 eV (root mean square; 12% of their mean), and most where the defect rearranges the film widely. Nine more had saddles whose filled level lay over r²SCAN's conduction edge or within 0.3 eV of it, and at least four of those ionised. Even with their electrons kept at the defect, the nine fell by 25% on average (17% in HSE06 at those structures), and two by over 75%. At the same structures, 31 r²SCAN barriers differed in VASP by 0.05 eV (root mean square; 6%). Against the RPA at the same structures, 36 barriers of defects with H were on average 12% lower in r²SCAN, and 7 to 8% in HSE06 and DD-PBE0, while HISS's scattered by 12%. For 24 of bare vacancies, the root mean square difference was 5% in HSE06 and DD-PBE0, 10% in r²SCAN and 14% in HISS. ", "lab_check": "We found no measured barrier or rate that is known to be this defect's, so these values are unchecked. Models of films' anneals and transistors' drift that were built on like calculations have missed their tests against measurements.", "cell": {"atoms": "In48 Ga24 O108", "side_Å": 13.19, "film's_density_g/cm³": 6.44}, "site": "cell 3, site 124 (In2Ga), an O that was chosen at random, apart from its cell's others", "charges": [{"charge": "+2", "start": {"vacant_O_site_in_the_perfect_film": {"its_metals_(and_how_many_O_each_has)": "Ga at 1.90 Å (6 O), In at 2.03 Å (5 O), In at 2.18 Å (6 O)", "Bader_charge_e": -1.28, "electron's_potential_energy_over_the_mean_at_O_eV": 0.45}}, "search": "13 relaxations at neighbouring places, 23 NEBs and 26 saddles", "hops": [{"hop": "the vacancy moves", "saddles_on_the_way": 1, "film's_change": {"furthest_move": "O by 1.82 Å", "move_over_0.5_Å": "1 O and 1 In", "bonds_broken": "1 In–O", "bonds_made": "2 In–O"}, "saddle": {"its_unstable_mode_moves_most": "In", "moving_O's_metals": "Ga at 1.82 Å (5 O), In at 2.06 Å (5 O)", "atoms_within_3.5_Å_of_the_moving_O_xyz": "O 0.00 0.00 0.00; Ga 0.78 -1.65 -0.06; In -0.71 0.73 -1.78; O -1.05 -2.52 0.17; In -2.09 0.85 1.55; O -2.69 0.48 -0.49; O 2.68 -1.05 -0.21; O 1.27 1.20 -2.49; O 1.13 -2.30 1.68; O 1.31 2.89 0.23; In 2.05 -0.70 2.51; In -2.91 -1.66 -0.22; O -1.28 2.70 -1.59; O -1.47 2.80 1.28; Ga -0.40 3.44 -0.16", "imaginary_wavenumber_cm⁻¹": 84}, "end": {"metals_about_the_emptied_site": "In2Ga"}, "end_over_the_start_eV": {"r²SCAN": -0.42, "HSE06": -0.4, "DD-PBE0": -0.41, "HISS": -0.47, "HSE06, relaxed": -0.39}, "barrier_eV": {"r²SCAN": 0.26, "HSE06": 0.32, "DD-PBE0": 0.32, "HISS": 0.37, "HSE06, relaxed": 0.33}, "barrier's_range_across_methods": {"eV": 0.11, "percent_of_their_mean": 34}, "zero-point_change_eV": -0.02, "rates": {"100 °C": {"prefactor_THz": 4.4, "log10_of_the_rate_per_second": {"r²SCAN": 9.2, "HSE06": 8.4, "DD-PBE0": 8.4, "HISS": 7.7, "HSE06, relaxed": 8.2}, "range_in_decades": 1.5}, "250 °C": {"prefactor_THz": 4.2, "log10_of_the_rate_per_second": {"r²SCAN": 10.1, "HSE06": 9.6, "DD-PBE0": 9.6, "HISS": 9.1, "HSE06, relaxed": 9.5}, "range_in_decades": 1.0}, "400 °C": {"prefactor_THz": 4.1, "log10_of_the_rate_per_second": {"r²SCAN": 10.7, "HSE06": 10.3, "DD-PBE0": 10.2, "HISS": 9.9, "HSE06, relaxed": 10.2}, "range_in_decades": 0.8}}}, {"hop": "the vacancy moves", "saddles_on_the_way": 2, "film's_change": {"furthest_move": "O by 1.92 Å", "move_over_0.5_Å": "4 O and 1 In", "bonds_broken": "4 In–O", "bonds_made": "2 In–O and 2 Ga–O"}, "saddle": {"its_unstable_mode_moves_most": "O", "moving_O's_metals": "In at 1.97 Å (4 O), In at 2.05 Å (5 O)", "atoms_within_3.5_Å_of_the_moving_O_xyz": "O 0.00 0.00 0.00; In -1.71 0.94 0.27; In 2.00 -0.07 0.44; Ga 0.01 -1.46 2.37; O 2.29 0.80 -1.56; In 0.44 1.27 -2.61; O 1.89 -0.90 2.27; O -2.78 0.27 -1.40; O 2.54 -1.89 -0.56; O -0.25 -0.49 -3.23; O -0.40 0.17 3.30; O -1.27 -2.91 -1.01; In -1.96 -1.48 -2.38; O 0.36 -3.12 1.41", "imaginary_wavenumber_cm⁻¹": 166}, "end": {"metals_about_the_emptied_site": "In4"}, "end_over_the_start_eV": {"r²SCAN": 0.11, "HSE06": 0.05, "DD-PBE0": 0.05, "HISS": 0.03, "HSE06, relaxed": 0.06}, "barrier_eV": {"r²SCAN": 0.61, "HSE06": 0.56, "DD-PBE0": 0.55, "HISS": 0.51, "HSE06, relaxed": 0.57}, "barrier's_range_across_methods": {"eV": 0.11, "percent_of_their_mean": 19}, "zero-point_change_eV": 0.0, "rates": {"100 °C": {"prefactor_THz": 13.0, "log10_of_the_rate_per_second": {"r²SCAN": 4.8, "HSE06": 5.6, "DD-PBE0": 5.6, "HISS": 6.3, "HSE06, relaxed": 5.4}, "range_in_decades": 1.4}, "250 °C": {"prefactor_THz": 14.0, "log10_of_the_rate_per_second": {"r²SCAN": 7.2, "HSE06": 7.8, "DD-PBE0": 7.8, "HISS": 8.3, "HSE06, relaxed": 7.6}, "range_in_decades": 1.0}, "400 °C": {"prefactor_THz": 15.0, "log10_of_the_rate_per_second": {"r²SCAN": 8.6, "HSE06": 9.0, "DD-PBE0": 9.0, "HISS": 9.4, "HSE06, relaxed": 8.9}, "range_in_decades": 0.8}}}, {"hop": "the vacancy moves", "saddles_on_the_way": 2, "at_the_highest": "a rearrangement on the way", "film's_change": {"furthest_move": "O by 2.60 Å", "move_over_0.5_Å": "3 O", "bonds_broken": "4 In–O and 1 Ga–O", "bonds_made": "3 In–O"}, "saddle": {"its_unstable_mode_moves_most": "O", "moving_O's_metals": "Ga at 1.82 Å (5 O), In at 2.15 Å (6 O)", "atoms_within_3.5_Å_of_the_moving_O_xyz": "O 0.00 0.00 0.00; Ga -0.38 0.26 1.76; In 1.56 1.48 -0.09; Ga 1.84 -1.68 -0.23; O 1.63 0.96 1.95; O 2.47 -0.21 -1.14; O -2.09 -0.78 1.90; O -1.92 -1.57 -1.60; O 0.62 -2.84 -0.87; O -1.12 1.93 2.11; In -1.82 2.48 0.13; O 0.12 3.08 -0.56; In -2.27 -2.29 0.36; O 2.31 -1.81 1.57; O -0.02 -0.56 3.43; In -0.24 -2.22 -2.70", "imaginary_wavenumber_cm⁻¹": 144}, "end": {"metals_about_the_emptied_site": "In2Ga2"}, "end_over_the_start_eV": {"r²SCAN": -0.16, "HSE06": -0.19, "DD-PBE0": -0.2, "HISS": -0.29, "HSE06, relaxed": -0.17}, "barrier_eV": {"r²SCAN": 0.91, "HSE06": 0.99, "DD-PBE0": 0.99, "HISS": 1.09, "HSE06, relaxed": 0.99}, "barrier's_range_across_methods": {"eV": 0.18, "percent_of_their_mean": 18}, "zero-point_change_eV": -0.03, "rates": {"100 °C": {"prefactor_THz": 33.0, "log10_of_the_rate_per_second": {"r²SCAN": 1.3, "HSE06": 0.2, "DD-PBE0": 0.1, "HISS": -1.2, "HSE06, relaxed": 0.1}, "range_in_decades": 2.5}, "250 °C": {"prefactor_THz": 30.0, "log10_of_the_rate_per_second": {"r²SCAN": 4.8, "HSE06": 4.0, "DD-PBE0": 3.9, "HISS": 3.0, "HSE06, relaxed": 3.9}, "range_in_decades": 1.8}, "400 °C": {"prefactor_THz": 29.0, "log10_of_the_rate_per_second": {"r²SCAN": 6.7, "HSE06": 6.1, "DD-PBE0": 6.0, "HISS": 5.3, "HSE06, relaxed": 6.0}, "range_in_decades": 1.4}}}]}, {"charge": "0", "start": {"vacant_O_site_in_the_perfect_film": {"its_metals_(and_how_many_O_each_has)": "Ga at 1.90 Å (6 O), In at 2.03 Å (5 O), In at 2.18 Å (6 O)", "Bader_charge_e": -1.28, "electron's_potential_energy_over_the_mean_at_O_eV": 0.45}, "trapped_electrons": {"of_the_highest_filled_level": "In with 4 O has 24% (and gains 0.71 e), Ga with 5 O has 9% (and gains 0.26 e)", "closest_of_those_metals": "In–Ga at 2.96 Å, against 3.36 in the perfect film"}}, "search": "14 relaxations at neighbouring places, 13 NEBs and 14 saddles", "ionising": "It can give electrons to the conduction band. In r²SCAN the lowest such way found has its top 0.18 eV over the start. That is only an upper bound, and has no rate, since the band lies well over its true edge at this k-point. That way is lower than any hop that was found at this charge, so in r²SCAN it would probably ionise first.", "hops": [{"hop": "the vacancy moves", "saddles_on_the_way": 1, "film's_change": {"furthest_move": "O by 3.10 Å", "move_over_0.5_Å": "4 O and 2 In", "bonds_broken": "2 In–O and 2 Ga–O", "bonds_made": "3 In–O and 1 Ga–O"}, "saddle": {"its_unstable_mode_moves_most": "O", "moving_O's_metals": "In at 2.03 Å (4 O), In at 2.14 Å (6 O), In at 2.52 Å (6 O)", "atoms_within_3.5_Å_of_the_moving_O_xyz": "O 0.00 0.00 0.00; In 0.90 0.78 -1.65; In -1.88 0.97 0.28; O -1.73 -0.74 1.59; In 0.17 -0.46 2.48; Ga 1.24 2.21 0.79; O 0.33 1.66 2.33; O -2.18 0.81 -1.88; In -1.39 -2.63 0.62; O 2.10 -1.05 1.99; O -0.11 -0.59 -3.07; Ga -1.88 -0.89 -2.49; O 3.03 0.32 -1.61", "imaginary_wavenumber_cm⁻¹": 198}, "end": {"trapped_electrons": {"of_the_highest_filled_level": "In with 4 O has 19% (and gains 0.67 e), Ga with 3 O has 15% (and gains 0.50 e)", "closest_of_those_metals": "In–Ga at 2.81 Å, against 3.27 in the perfect film"}, "metals_about_the_emptied_site": "In2Ga"}, "end_over_the_start_eV": {"r²SCAN": 1.41, "HSE06": 1.46, "DD-PBE0": 1.44, "HISS": 1.47}, "barrier_eV": {"r²SCAN": 2.79, "HSE06": 2.99, "DD-PBE0": 3.03, "HISS": 3.29, "HSE06, relaxed": 2.95}, "barrier's_range_across_methods": {"eV": 0.49, "percent_of_their_mean": 16}, "zero-point_change_eV": -0.03, "rates": {"100 °C": {"prefactor_THz": 52.0, "log10_of_the_rate_per_second": {"DD-PBE0": -27.2, "HISS": -30.7, "HSE06, relaxed": -26.1}, "range_in_decades": 4.6}, "250 °C": {"prefactor_THz": 50.0, "log10_of_the_rate_per_second": {"DD-PBE0": -15.5, "HISS": -18.0, "HSE06, relaxed": -14.7}, "range_in_decades": 3.3}, "400 °C": {"prefactor_THz": 49.0, "log10_of_the_rate_per_second": {"DD-PBE0": -9.0, "HISS": -10.9, "HSE06, relaxed": -8.4}, "range_in_decades": 2.5}}, "notes": ["At the saddle, in r²SCAN and HSE06, the highest filled level lies over the conduction edge or within 0.3 eV of it, so in a larger cell the band may take its electrons.", "At the end, relaxing in HSE06 led to another structure, with a move of 0.6 Å, so that has no value."]}], "notes": ["At the start, in r²SCAN, the highest filled level lies over the conduction edge or within 0.3 eV of it, so in a larger cell the band may take its electrons."]}], "note_on_the_runs": "A run of rough relaxations has up to four, with the time of all and the steps of the longest.", "run_times": ["rough r²SCAN relaxations of a search, in our DFT code, 8 runs (179 atoms): 206 to 1,383 s each on 4 vCPUs (AMD EPYC, Intel Xeon).", "rough r²SCAN bands, with their saddles and descents, in our DFT code, 32 runs (179 atoms): 76 to 3,886 s each on 8 vCPUs (AMD EPYC, Intel Xeon).", "rough r²SCAN bands, with their saddles and descents, in our DFT code, 4 runs (179 atoms): 887 to 3,458 s each on 4 vCPUs (AMD EPYC, Intel Xeon).", "r²SCAN saddle search and single point, in our DFT code, 5 runs (179 atoms): 274 to 763 s each on 8 vCPUs (AMD EPYC).", "single points in HSE06, DD-PBE0, HISS, with the search for lower states, in our DFT code, 8 runs (179 atoms): 42 to 117 s each on one H100.", "HSE06 saddle search and single point, in our DFT code, 4 runs (179 atoms): 32 to 72 s each on one H100.", "r²SCAN relaxation and single point, in our DFT code, 4 runs (179 atoms): 241 to 642 s each on 8 vCPUs (AMD EPYC, Intel Xeon).", "HSE06 relaxation and single point, in our DFT code, 4 runs (179 atoms): 23 to 26 s each on one H100.", "the whole cell's rough r²SCAN force constants, by finite differences, in our DFT code, 7 runs (179 atoms): 209 to 429 s each on one H100.", "single points in r²SCAN, HSE06, DD-PBE0, HISS, with the search for lower states, in our DFT code, 2 runs (179 atoms): 44 to 70 s each on one H100."]}